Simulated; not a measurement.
{"material": "Cmc2₁ BaZnF₄(110) on F-43m SiGe(110)", "family": "junctions of semiconductors and insulators", "design": {"substrate": "SiGe", "film": "BaZnF4", "fit": 1}, "method": "One abrupt interface between two stoichiometric slabs in vacuum, at 0 K, with the film strained to the substrate. Each crystal was relaxed beforehand in r²SCAN+rVV10 in VASP. The learned potential PET-MAD ranked its faces and endings, and with D3 chose the arrangement, and but for a ferromagnet set the film's thinning and inner displacements and each slab's far face, which DFT holds as they are. r²SCAN+rVV10 in our DFT code (PAW, 480 eV, dipole correction) relaxed up to 6 Å on each side of the interface, and the same atoms of each slab alone, for up to three pairs of endings. The values are those of the pair with the highest work of separation less what its two cuts cost in the potential. Band edges are those of the unstrained bulk crystals in HSE06, plus any spin–orbit shift from r²SCAN in VASP, lined up by the atoms' potentials in each slab's middle, and followed to the interface along any field there.", "check_against_measurements": {"summary": "The valence offsets were compared with published measurements on 103 pairs, whatever face was measured, and the conduction offsets on 40, many of them derived from measured gaps. They were 0.91 and 0.93 eV off (root mean square). Half of the valence offsets were within 0.38 eV, but 19 missed by over 1 eV, and the worst by 3.9 eV. Sorted afterwards, those with a face that is said to be made neutral by a partly filled plane, or with a warning of a field, did no better than predicting no change, and those with a gap of over 6 eV were about 1.2 eV off. The work and the dipole are unchecked. About a fifth of the library was added after this comparison: most of its magnets, ordered alloys and semimetals, every crystal of over 24 atoms, and those with Pr, Nd or a noble gas.", "properties": {"valence offset": {"bar": "missed, with a mean error in a change of 0.92 eV, against a bar of 0.35 and 1.76 for predicting no change", "least_change_taken_as_resolved": "0.95 eV"}, "conduction offset": {"bar": "missed, with a mean error in a change of 0.70 eV, against a bar of 0.35 and 1.42 for predicting no change", "least_change_taken_as_resolved": "0.95 eV"}}}, "warnings": ["Nothing tests whether the two crystals would react, or whether this interface could be grown. Other faces, endings or oxygen contents can give very different values."], "caution": "Some of these results are doubtful; see the notes after them.", "substrate": {"formula": "SiGe", "space_group": "F-43m", "lattice_lengths_A": [5.53, 5.53, 5.53], "face": "(110)", "cells_in_the_ending": 1, "outer_planes_before_relaxing": "SiGe, SiGe at 2.0 Å", "hse06_gap_eV": 1.01, "spin_orbit_coupling_included": true, "bare_ionisation_energy_eV": 5.16, "bare_electron_affinity_eV": 4.15}, "film": {"formula": "BaZnF4", "space_group": "Cmc2_1", "lattice_lengths_A": [4.213, 14.326, 5.765], "face": "(110)", "cells_in_the_ending": 1, "outer_planes_before_relaxing": "F, Zn at 0.5 Å, F₂ at 0.9 Å, BaF at 1.7 Å", "hse06_gap_eV": 7.17, "spin_orbit_coupling_included": true, "bare_ionisation_energy_eV": 9.29, "bare_electron_affinity_eV": 2.12}, "fit": "1 cell of BaZnF₄(110) on 2 of SiGe(110), with [001] along [001], in 43.3 Å² and 112 atoms; the film is strained by +4.8% and −4.1% in the plane and +0.6% along its normal", "values": {"valence_offset_eV": -5.32, "conduction_offset_eV": 0.84, "work_of_separation_J_per_m2": 1.38, "shortest_distance_across_A": 1.68, "interface_dipole_eV": -1.18, "alignment": "straddling (type I), with the lower conduction edge in SiGe and the higher valence edge in SiGe"}, "standard_errors": {}, "definitions": {"valence_offset_eV": "The film's valence edge less the substrate's.", "conduction_offset_eV": "The film's conduction edge less the substrate's.", "work_of_separation_J_per_m2": "The energy to part the interface into two relaxed slabs, with the film still strained.", "shortest_distance_across_A": "The shortest distance between an atom of the substrate and one of the film.", "interface_dipole_eV": "How far joining raises the film's levels against the substrate's, from where a common vacuum level puts them."}, "search": ["the learned potential PET-MAD, with D3's dispersion, relaxed 32 placings of 2 pairs of endings, and has a work of separation of 1.45 J/m² for this one", "SiGe ends, before relaxing and in one cell of its face, in SiGe, SiGe at 2.0 Å", "BaZnF₄ ends, before relaxing and in one cell of its face, in F, Zn at 0.5 Å, F₂ at 0.9 Å, BaF at 1.7 Å"], "other_endings": ["in the same DFT with BaZnF₄ ending in BaF, F₂ at 1.0 Å, ZnF at 1.5 Å, ZnF at 1.9 Å, which ranks 0.73 J/m² behind: valence offset −5.70 eV, conduction offset +0.46 eV, dipole −3.29 eV and work of separation 0.64 J/m²"], "bonding": "shortest distance across 1.68 Å (F–Si, the film's atom first); contacts within 1.17 times their covalent radii and 0.7 Å of both atoms' shortest: F–Si 4.6 per nm² at 1.68–1.74 Å, Zn–Ge 2.3 per nm² at 2.39 Å, Ba–Ge 2.3 per nm² at 3.34 Å", "structure": {"cell_A": [[0.0, 5.53, 0.0], [-7.821, 0.0, 0.0], [0.0, 0.0, 60.48]], "symbols": "Ge Si Ge Si Ge Si Ge Si Ge Si Ge Si Ge Si Ge Si Ge Si Ge Si Ge Si Ge Si H H Ge Si Ge Si Ge Si Ge Si Ge Si Ge Si Ge Si Ge Si Ge Si Ge Si Ge Si Ge Si H H F Zn F F Ba F F Ba F F Zn F F Zn F F Ba F F Ba F F Zn F F Zn F F Ba F F Ba F F Zn F F Zn F F Ba F F Ba F F Zn F F Zn F F Ba F F Ba F F Zn F", "substrate_atoms": 52, "positions_from_the_learned_potential_A": [[-1.95, 2.75, 9.06], [-7.81, 1.4, 9.05], [-3.9, 0.0, 10.98], [-1.95, 4.15, 10.98], [-1.95, 2.77, 12.94], [-3.91, 1.38, 12.93], [-3.91, 0.0, 14.89], [-1.96, 4.15, 14.89], [-1.96, 2.77, 16.84], [-3.91, 1.38, 16.84], [-3.91, 5.53, 18.8], [-1.96, 4.15, 18.8], [-1.96, 2.77, 20.75], [-3.91, 1.38, 20.75], [-3.91, 0.0, 22.71], [-1.96, 4.15, 22.71], [-1.96, 2.77, 24.67], [-3.91, 1.38, 24.67], [-3.92, 0.01, 26.63], [-1.97, 4.15, 26.61], [-1.98, 2.77, 28.55], [-3.91, 1.33, 28.65], [-3.93, 0.17, 30.76], [-2.04, 4.27, 30.43], [-1.95, 3.64, 7.81], [-7.81, 0.52, 7.84], [-5.86, 2.75, 9.06], [-3.9, 1.4, 9.05], [-7.81, 0.0, 10.98], [-5.86, 4.15, 10.98], [-5.86, 2.77, 12.94], [-7.82, 1.38, 12.93], [0.0, 0.0, 14.89], [-5.87, 4.15, 14.89], [-5.87, 2.77, 16.84], [0.0, 1.38, 16.84], [0.0, 5.53, 18.8], [-5.87, 4.15, 18.8], [-5.87, 2.77, 20.75], [0.0, 1.38, 20.75], [0.0, 0.0, 22.71], [-5.87, 4.15, 22.71], [-5.87, 2.77, 24.67], [0.0, 1.38, 24.67], [-0.0, 5.53, 26.62], [-5.86, 4.14, 26.64], [-5.85, 2.75, 28.59], [-0.01, 1.4, 28.58], [-0.02, 0.04, 30.53], [-5.84, 4.28, 30.45], [-5.86, 3.64, 7.81], [-3.9, 0.52, 7.84], [-6.14, 4.56, 52.67], [-0.07, 4.51, 52.08], [-1.33, 3.11, 52.01], [-1.47, 0.24, 51.94], [-3.88, 4.45, 51.26], [-4.79, 1.93, 50.82], [-7.36, 4.59, 50.13], [-0.5, 1.7, 49.94], [-2.62, 3.08, 49.35], [-2.98, 0.39, 49.29], [-4.23, 1.89, 48.92], [-5.03, 3.78, 48.65], [-5.91, 0.98, 48.39], [-6.73, 4.65, 48.13], [-0.13, 3.16, 47.81], [-0.5, 0.28, 47.7], [-2.73, 4.49, 47.1], [-3.69, 1.87, 46.81], [-6.03, 4.65, 46.16], [-6.99, 1.72, 45.89], [-1.4, 3.02, 45.27], [-1.76, 0.38, 45.15], [-2.97, 1.88, 44.8], [-3.84, 3.7, 44.58], [-4.65, 0.96, 44.33], [-5.51, 4.66, 44.11], [-6.71, 3.18, 43.75], [-7.08, 0.3, 43.65], [-1.48, 4.48, 43.02], [-2.45, 1.87, 42.75], [-4.78, 4.65, 42.1], [-5.74, 1.72, 41.82], [-0.16, 3.02, 41.2], [-0.52, 0.38, 41.09], [-1.72, 1.88, 40.73], [-2.6, 3.7, 40.51], [-3.41, 0.96, 40.26], [-4.26, 4.66, 40.04], [-5.46, 3.18, 39.68], [-5.84, 0.3, 39.58], [-0.23, 4.48, 38.96], [-1.2, 1.87, 38.68], [-3.54, 4.65, 38.03], [-4.48, 1.75, 37.79], [-6.76, 2.98, 37.03], [-7.26, 0.34, 36.81], [-0.58, 1.9, 36.79], [-1.36, 3.7, 36.45], [-2.2, 1.04, 36.19], [-3.04, 4.64, 35.98], [-4.34, 3.15, 35.51], [-4.63, 0.26, 35.65], [-6.68, 4.38, 34.82], [-0.39, 2.23, 33.94], [-2.44, 4.74, 34.09], [-3.16, 1.71, 33.7], [-6.01, 3.33, 31.88], [-5.84, 1.02, 33.45], [-7.37, 1.46, 32.38], [-1.97, 3.19, 31.7]], "relaxed_positions_A": [[-1.95, 2.75, 9.06], [-7.81, 1.4, 9.05], [-3.9, 0.0, 10.98], [-1.95, 4.15, 10.98], [-1.95, 2.77, 12.94], [-3.91, 1.38, 12.93], [-3.91, 0.0, 14.89], [-1.96, 4.15, 14.89], [-1.96, 2.77, 16.84], [-3.91, 1.38, 16.84], [-3.91, 5.53, 18.8], [-1.96, 4.15, 18.8], [-1.96, 2.77, 20.75], [-3.91, 1.38, 20.75], [-3.91, 0.0, 22.71], [-1.96, 4.15, 22.71], [-1.96, 2.77, 24.67], [-3.91, 1.38, 24.67], [-3.93, 0.02, 26.64], [-1.99, 4.16, 26.61], [-1.99, 2.78, 28.56], [-3.93, 1.33, 28.65], [-3.96, 0.14, 30.76], [-2.05, 4.26, 30.43], [-1.95, 3.64, 7.81], [-7.81, 0.52, 7.84], [-5.86, 2.75, 9.06], [-3.9, 1.4, 9.05], [-7.81, 0.0, 10.98], [-5.86, 4.15, 10.98], [-5.86, 2.77, 12.94], [-7.82, 1.38, 12.93], [0.0, 0.0, 14.89], [-5.87, 4.15, 14.89], [-5.87, 2.77, 16.84], [0.0, 1.38, 16.84], [0.0, 5.53, 18.8], [-5.87, 4.15, 18.8], [-5.87, 2.77, 20.75], [0.0, 1.38, 20.75], [0.0, 0.0, 22.71], [-5.87, 4.15, 22.71], [-5.87, 2.77, 24.67], [0.0, 1.38, 24.67], [-0.02, 5.52, 26.63], [-5.87, 4.15, 26.63], [-5.87, 2.75, 28.6], [-0.03, 1.41, 28.56], [-0.06, 0.07, 30.54], [-5.88, 4.28, 30.43], [-5.86, 3.64, 7.81], [-3.9, 0.52, 7.84], [-6.07, 4.55, 52.49], [0.01, 4.49, 51.9], [-1.26, 3.09, 51.83], [-1.4, 0.23, 51.77], [-3.81, 4.43, 51.08], [-4.71, 1.92, 50.65], [-7.28, 4.57, 49.96], [-0.43, 1.69, 49.76], [-2.55, 3.07, 49.17], [-2.91, 0.38, 49.12], [-4.16, 1.88, 48.74], [-4.96, 3.77, 48.48], [-5.84, 0.96, 48.21], [-6.65, 4.64, 47.96], [-0.06, 3.14, 47.64], [-0.43, 0.26, 47.53], [-2.65, 4.48, 46.92], [-3.62, 1.85, 46.64], [-5.96, 4.64, 45.99], [-6.92, 1.71, 45.71], [-1.33, 3.01, 45.09], [-1.69, 0.36, 44.98], [-2.89, 1.87, 44.62], [-3.77, 3.68, 44.4], [-4.58, 0.94, 44.15], [-5.44, 4.64, 43.93], [-6.63, 3.17, 43.57], [-7.01, 0.29, 43.47], [-1.4, 4.47, 42.85], [-2.38, 1.85, 42.57], [-4.71, 4.64, 41.92], [-5.67, 1.71, 41.64], [-0.08, 3.01, 41.02], [-0.44, 0.36, 40.91], [-1.65, 1.87, 40.56], [-2.52, 3.68, 40.34], [-3.33, 0.94, 40.09], [-4.19, 4.64, 39.87], [-5.39, 3.17, 39.5], [-5.77, 0.29, 39.4], [-0.16, 4.47, 38.78], [-1.13, 1.85, 38.5], [-3.47, 4.64, 37.85], [-4.41, 1.74, 37.57], [-6.67, 2.98, 36.87], [-7.17, 0.34, 36.66], [-0.48, 1.89, 36.47], [-1.28, 3.72, 36.39], [-2.18, 1.04, 36.11], [-2.93, 4.63, 35.83], [-4.23, 3.15, 35.36], [-4.54, 0.21, 35.5], [-6.58, 4.38, 34.64], [-0.36, 2.12, 34.16], [-2.25, 4.76, 34.0], [-3.08, 1.68, 33.58], [-6.08, 3.38, 31.91], [-5.8, 1.22, 33.52], [-7.32, 1.48, 32.38], [-1.9, 3.19, 31.71]], "largest_force_eV_per_A": 0.067}, "notes_on_the_results": {"known_limit": "An outer plane is only partly filled on BaZnF₄(110) (which keeps F of a plane of ZnF₂). Such a face's bare levels may be far from a real surface's, and so may the line-up where the crystals hardly bond. The comparison with measurements didn't count these among its partly filled polar planes. The crystals have begun to react or mix, which the values include, where atoms have lost at least half of their shortest bonds to their own crystal and are bonded to the other: 1 F of BaZnF₄ (from Zn to Si). Where a line on other endings gives only their values, their warnings weren't printed. Such an ending may have a field, charge in its bands, next to no gap or rearranged atoms, as about half of those in a test of junctions did. Our DFT code often warns that a k-mesh, which is shifted off Γ, lacks the crystal's symmetry. For 107 bulk crystals with that warning, the HSE06 gaps were within 0.1 eV of VASP's. Its effect on the slabs is untested. A slab of diamond, Si, Ge or a Si–Ge alloy has its far face, away from the interface, capped with hydrogen, which the counts of atoms include.", "warnings": ["Alone, the slab of SiGe has states deep in its gap, as a face that isn't fully reconstructed does. Its bare levels, the dipole and the work may therefore be far from a real surface's.", "The interface has rearranged, moving an atom of F in BaZnF₄ by 3.5 Å. The work includes that, and another search could end elsewhere."]}, "run_times": ["structure search with the learned potential PET-MAD and D3 (112 atoms): 355 s on 16 vCPUs (AMD EPYC).", "r²SCAN+rVV10 potentials and edges of a bulk crystal in our DFT code, 2 runs (2 to 12 atoms): 3 to 6 s each on 16 vCPUs (AMD EPYC).", "HSE06 band edges of a bulk crystal in our DFT code, 2 runs (2 to 12 atoms): 4 to 31 s each on 16 vCPUs (AMD EPYC, Intel Xeon).", "r²SCAN+rVV10 relaxation of a slab in our DFT code, 5 runs (52 to 112 atoms): 45 to 873 s each on 16 vCPUs (AMD EPYC, Intel Xeon).", "r²SCAN+rVV10 single point of a slab in our DFT code, 5 runs (52 to 112 atoms): 30 to 183 s each on 16 vCPUs (AMD EPYC, Intel Xeon)."]}